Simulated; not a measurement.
{"series": "Adsorption of EtOH on NHx-ended nitrides, beyond DFT", "what_changes": "the nitride", "about": "These values are gathered from the members' own records, and the series may have further members that aren't given here. A pair of members is compared in the methods that have both. The methods disagree on it if two put it in opposite orders, each by more than any stated margin, and it's otherwise too close to tell if one is within that margin. Signs are counted likewise. A percentage is null where the mean size is within the margin. Agreement between methods doesn't show that they're right.", "quantities": [{"quantity": "adsorption energy, in eV", "methods_and_checks": ["Plane-wave PAW DFT, with one adsorbate in a periodic slab's cell. A learned potential proposed the poses, r²SCAN+rVV10 relaxed the best, and the other functionals took its lowest structure, which they relaxed again on metals and left as it was elsewhere, so another form may be lower in them. Each value is for the lowest structure found in which the adsorbate stays whole, counted from the clean slab and the free adsorbate, and is negative for binding. A member that reacted in every start, or in effect in its lowest structure, is missing. Reactions weren't searched for and no barrier was calculated, so a member with no remark on a lower product may be only metastable too. Members can also differ in their cell, as each one's coverage shows, and unlike surfaces in their slab's thickness and in how fully they're ended. The methods beyond DFT are single points on r²SCAN+rVV10's structures. The RPA takes the whole slab and PBEsol's orbitals, and rSE adds renormalised single excitations. A CCSD(T)-corrected value is RPA+rSE's on the slab, or failing that r²SCAN+rVV10's, plus CCSD(T)'s difference from it on a capped cluster."], "members": [{"member": "β-Si₃N₄(0001) with 6.0 NH₂ and 6.0 NH per nm²", "note": "0.7 per nm²; hydrogen-bonded; in r²SCAN+rVV10 its class is unchecked against measurements; in CCSD(T) its class is unchecked against measurements", "CCSD(T)-corrected": -0.49, "RPA+rSE": -0.53, "RPA": -0.42, "r²SCAN+rVV10": -0.57, "rev-vdW-DF2": -0.52, "RPBE-D3": -0.58, "HSE06-D3": -0.55, "ωB97M-V": -0.54}, {"member": "TiN(111), with a full layer of NH in the places of the next N", "note": "1.1 per nm²; hydrogen-bonded; in r²SCAN+rVV10 its class is unchecked against measurements; in RPA its class is unchecked against measurements", "RPA": -0.36, "r²SCAN+rVV10": -0.49, "rev-vdW-DF2": -0.4, "vdW-DF2": -0.36}], "agreement": {"margin": 0.05, "all methods": {"on_each_member's_sign": {"agree": 2, "disagree": 0}, "on_each_pair's_order": {"agree": 1, "disagree": 0}}, "r²SCAN+rVV10 against RPA": {"on_each_member's_sign": {"agree": 2, "disagree": 0}, "on_each_pair's_order": {"agree": 1, "disagree": 0}, "mean_difference": -0.14, "mean_absolute_difference_as_percent_of_the_mean_size": 35.9, "mean_absolute_difference_in_changes_between_members_as_percent_of_their_mean_size": 33.3}, "rev-vdW-DF2 against RPA": {"on_each_member's_sign": {"agree": 2, "disagree": 0}, "on_each_pair's_order": {"agree": 1, "disagree": 0}, "mean_difference": -0.07, "mean_absolute_difference_as_percent_of_the_mean_size": 17.9, "mean_absolute_difference_in_changes_between_members_as_percent_of_their_mean_size": 100.0}}}]}